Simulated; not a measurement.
{"material": "Pm-3m TbMg(110) on R-3m Bi₂Te₃(0001)", "family": "metals on semiconductors and insulators", "design": {"substrate": "Bi2Te3", "film": "TbMg", "fit": 1}, "method": "One abrupt interface between two stoichiometric slabs in vacuum, at 0 K, with the film strained to the substrate. Indices are on the axes of each space group's standard setting. Each crystal was relaxed beforehand in r²SCAN+rVV10 in VASP. The learned potential PET-MAD ranked its faces and endings, and with D3 chose the arrangement, and but for magnetic metals and some other magnets set the film's thinning and inner displacements and each slab's far face, which DFT holds as they are. r²SCAN+rVV10 in our DFT code (PAW, 480 eV, dipole correction) relaxed up to 6 Å on each side of the interface, and the same atoms of each slab alone, for up to three pairs of endings. The values are those of the pair with the highest work of separation less the cost of its two cuts, which is the potential's. Band edges are those of the unstrained bulk crystals in HSE06, plus any spin–orbit shift, lined up by the atoms' potentials in each slab's middle, and followed to the interface along any field there. The spin–orbit shifts of Bi₂Te₃ are HSE06's own, on that build. They're how far the whole zone's edges move, against the mean potential, when the coupling is turned on.", "check_against_measurements": {"summary": "The barriers were compared with published measurements on 249 pairs, whatever face was measured and with a pair's two barriers related by its measured gap, and were 0.45 eV off for electrons and 0.53 for holes (root mean square), with the largest misses on wide gaps. Their differences between two substrates under one metal beat predicting none, though for electrons only narrowly without the gaps of over 5 eV, but those between two metals on one substrate didn't: they were 0.44 eV off against 0.38, though 70% of those measured at 0.2 eV or more had the right sign. The works were compared with those of 62 pairs, mostly from liquid drops on ceramics or glass and then raised by 28% (the median by which the solid metals' calculated surface energies exceed their liquids' measured surface tensions), and were 0.76 J/m² too high on average, most of all on nitrides, SiC and diamond, and their differences were worse than predicting none (1.04 against 0.54 J/m²). The dipole is unchecked. Where two metals' barriers were calculated to differ by 0.65 eV or more, the measured difference was typically a third of that, so a ranking of metals is the calculation's, and may not hold in real contacts. The 25 electron barriers that were calculated at 0.6 eV or less, with 1.5 eV or more for holes, were 0.5 eV too low on average. About a fifth of the library was added after this comparison: most of its magnets, ordered alloys and semimetals, every crystal of over 24 atoms, and those with Pr, Nd or a noble gas. Eleven electron barriers with those metals, seven of them Cr's, were then 0.77 eV off, or 0.43 without Cr on BN, which was 2.2 eV too low. Three more were stopped unfinished.", "properties": {"electron barrier": {"bar": "missed, with an error in a change of substrate of 0.63 eV, against a bar of 0.40 and 1.31 for predicting no change", "least_change_taken_as_resolved": "0.65 eV"}, "hole barrier": {"bar": "missed, with an error in a change of substrate of 0.80 eV, against a bar of 0.40 and 1.71 for predicting no change", "least_change_taken_as_resolved": "0.8 eV"}}, "failed": {"a barrier's change between two metals on one substrate": "an error of 0.44 eV, against a bar of 0.40 and 0.38 for predicting no change", "work of separation": "an error in a change of 1.04 J/m², against a bar of 0.45 and 0.54 for predicting no change"}}, "known_limit": "Against measurements of liquid metals on crystals with a gap, this method's works of separation did worse than predicting no change. They are those of ideal, clean faces, and can be many times the measured ones, above all on diamond, SiC and nitrides. Where our DFT code holds a lanthanide's 4f shell in the core, it uses pslibrary's PAW files with an added f projector. That projector was set by agreement with VASP, so a repeat in VASP isn't wholly independent. Our DFT code often warns that a k-mesh, which is shifted off Γ, lacks the crystal's symmetry. For 107 bulk crystals with that warning, the HSE06 gaps were within 0.1 eV of VASP's. Its effect on the slabs is untested.", "warnings": ["The 4f electrons of Tb are held in the core, as for a trivalent atom, by pslibrary's PAW files with an added f projector that was set by agreement with VASP.", "Nothing tests how far the two crystals would react in time, or whether this interface could be grown. Other faces, endings or oxygen contents can give very different values."], "caution": "Some of these results are doubtful; see the notes after them.", "substrate": {"formula": "Bi2Te3", "space_group": "R-3m", "lattice_lengths_A": [4.393, 4.393, 31.582], "face": "(0001)", "cells_in_the_ending": 1, "outer_planes_before_relaxing": "Te, Bi at 1.7 Å", "on_the_relaxed_bare_face": "each element's outermost atom lies at a depth of 0.0 Å for Te and 1.7 Å for Bi", "hse06_gap_eV": 0.08, "r2scan_rvv10_gap_without_spin_orbit_coupling_eV": 0.72, "spin_orbit_coupling_included": true, "bare_ionisation_energy_eV": 5.3, "bare_electron_affinity_eV": 5.21}, "film": {"formula": "TbMg", "space_group": "Pm-3m", "lattice_lengths_A": [3.788, 3.788, 3.788], "face": "(110)", "cells_in_the_ending": 1, "outer_planes_before_relaxing": "TbMg, TbMg at 2.7 Å", "on_the_relaxed_bare_face": "each element's outermost atom lies at a depth of 0.0 Å for Mg and 0.3 Å for Tb", "note": "The lattice lengths are the unstrained crystal's, and the bare levels the strained film's.", "bare_work_function_eV": 3.64}, "fit": "4 cells of TbMg(110) on 5 of Bi₂Te₃(0001), with [001] along [10-10], in 83.6 Å² and 115 atoms; the film is strained by +2.5% and +0.4% in the plane and −0.1% along its normal", "values": {"electron_barrier_eV": null, "hole_barrier_eV": null, "work_of_separation_J_per_m2": 1.71, "shortest_distance_across_A": 2.7, "interface_dipole_eV": null}, "standard_errors": {"electron_barrier_eV": null, "hole_barrier_eV": null, "interface_dipole_eV": null}, "definitions": {"electron_barrier_eV": "The substrate's conduction edge less the Fermi level.", "hole_barrier_eV": "The Fermi level less the substrate's valence edge.", "work_of_separation_J_per_m2": "The energy to part the interface into two relaxed slabs, with the film still strained.", "shortest_distance_across_A": "The shortest distance between an atom of the substrate and one of the film.", "interface_dipole_eV": "How far joining raises the film's levels against the substrate's, from where a common vacuum level puts them.", "standard_errors": "Rough allowances for tied endings, a field in a slab, charge in r²SCAN's bands or a semimetal's gap on the k-mesh. They aren't statistical, and leave out the method's own error."}, "search": ["the learned potential PET-MAD, with D3's dispersion, relaxed 32 placings, and has a work of separation of 1.72 J/m² for this one", "Bi₂Te₃ ends, before relaxing and in one cell of its face, in Te, Bi at 1.7 Å", "TbMg ends, before relaxing and in one cell of its face, in TbMg, TbMg at 2.7 Å", "the potential has no spin, and was given Y in place of Tb"], "other_endings": [], "bonding": "shortest distance across 2.70 Å (Mg–Te, the film's atom first); contacts within 1.17 times their covalent radii and 0.7 Å of both atoms' shortest: Mg–Te 6.0 per nm² at 2.70–3.10 Å, Tb–Te 12.0 per nm² at 2.98–3.17 Å, Mg–Bi 1.2 per nm² at 3.15 Å, Tb–Bi 1.2 per nm² at 3.61 Å", "structure": {"cell_A": [[0.0, 7.609, 0.0], [-10.983, -3.805, 0.0], [0.0, 0.0, 56.0]], "symbols": "Te Bi Te Bi Te Te Bi Te Bi Te Te Bi Te Bi Te Te Bi Te Bi Te Te Bi Te Bi Te Te Bi Te Bi Te Te Bi Te Bi Te Te Bi Te Bi Te Te Bi Te Bi Te Te Bi Te Bi Te Te Bi Te Bi Te Te Bi Te Bi Te Te Bi Te Bi Te Te Bi Te Bi Te Te Bi Te Bi Te Tb Mg Tb Mg Tb Mg Tb Mg Tb Mg Tb Mg Tb Mg Tb Mg Tb Mg Tb Mg Tb Mg Tb Mg Tb Mg Tb Mg Tb Mg Tb Mg Tb Mg Tb Mg Tb Mg Tb Mg", "substrate_atoms": 75, "positions_from_the_learned_potential_A": [[-8.78, 0.0, 7.06], [-6.58, 1.27, 8.77], [-8.78, 2.54, 10.84], [-8.79, 0.0, 12.87], [-6.59, 1.27, 14.59], [-8.79, 2.54, 17.6], [-6.59, 3.8, 19.32], [-6.59, 1.27, 21.36], [-8.79, 2.54, 23.4], [-6.59, 3.8, 25.12], [-6.59, 1.27, 28.13], [-8.79, 2.54, 29.85], [-8.74, -0.01, 31.93], [-5.51, 2.51, 34.5], [-8.75, 2.66, 35.9], [-4.39, 0.0, 7.06], [-2.19, 1.27, 8.77], [-4.39, 2.54, 10.84], [-4.39, 0.0, 12.87], [-2.2, 1.27, 14.59], [-4.39, 2.54, 17.6], [-2.2, 3.8, 19.32], [-2.2, 1.27, 21.36], [-4.39, 2.54, 23.4], [-2.2, 3.8, 25.12], [-2.2, 1.27, 28.13], [-4.39, 2.54, 29.85], [-4.38, -0.05, 31.81], [-2.73, 1.52, 33.73], [-4.53, 1.27, 37.29], [-6.58, 3.81, 7.06], [-4.39, 5.08, 8.77], [-6.59, -1.26, 10.84], [-6.59, 3.8, 12.87], [-4.39, 5.07, 14.59], [-6.59, -1.27, 17.6], [-4.39, -0.0, 19.32], [-4.39, 5.07, 21.36], [-6.59, -1.27, 23.4], [-4.39, -0.0, 25.12], [-4.39, 5.07, 28.13], [-6.59, -1.27, 29.85], [-6.63, 3.85, 31.96], [-4.61, 5.23, 35.48], [-7.28, -0.99, 35.85], [-10.98, -3.8, 7.06], [-8.78, -2.53, 8.77], [-10.98, -1.26, 10.84], [-10.98, -3.8, 12.87], [-8.79, -2.54, 14.59], [-10.98, -1.27, 17.6], [-8.79, -0.0, 19.32], [-8.79, -2.54, 21.36], [-10.98, -1.27, 23.4], [-8.79, -0.0, 25.12], [-8.79, -2.54, 28.13], [-0.0, 2.54, 29.85], [-0.01, 7.5, 31.93], [-8.84, -2.5, 33.63], [-0.55, 2.69, 36.0], [-2.19, 3.81, 7.06], [-10.98, 1.27, 8.77], [-2.19, 6.34, 10.84], [-2.2, 3.8, 12.87], [-0.0, 5.07, 14.59], [-2.2, 6.34, 17.6], [-0.0, 7.61, 19.32], [-0.0, 5.07, 21.36], [-2.2, 6.34, 23.4], [-0.0, 7.61, 25.12], [-10.98, 1.27, 28.13], [-2.2, 6.34, 29.85], [-2.15, 3.88, 31.98], [-10.9, 1.24, 33.79], [-1.59, 6.52, 35.94], [-7.47, 4.81, 48.77], [-4.72, 2.91, 48.94], [-4.72, 4.81, 46.27], [-7.46, 2.91, 46.19], [-7.47, 4.81, 43.56], [-4.72, 2.91, 43.56], [-4.71, 4.85, 41.1], [-7.45, 3.01, 40.78], [-8.28, -2.8, 37.99], [-5.45, 3.53, 38.47], [-1.98, 4.81, 48.77], [-10.21, -0.89, 48.94], [-10.21, 1.01, 46.27], [-1.97, 2.91, 46.19], [-1.98, 4.81, 43.56], [-10.21, -0.89, 43.56], [-10.13, 1.04, 41.0], [-1.92, 2.99, 40.82], [-2.4, 4.44, 37.92], [-10.46, -0.62, 38.55], [-7.47, 1.01, 48.77], [-4.72, -0.89, 48.94], [-4.72, 1.01, 46.27], [-7.46, -0.89, 46.19], [-7.47, 1.01, 43.56], [-4.72, -0.89, 43.56], [-4.67, 1.08, 40.74], [-7.44, -0.98, 40.74], [-7.55, 1.03, 38.14], [-5.08, -1.25, 38.39], [-1.98, 1.01, 48.77], [-10.21, 2.91, 48.94], [-10.21, -2.8, 46.27], [-1.97, 6.72, 46.19], [-1.98, 1.01, 43.56], [-10.21, 2.91, 43.56], [-10.29, -2.85, 40.93], [-2.0, 6.54, 40.74], [-1.74, 0.87, 38.18], [-10.53, 2.43, 38.22]], "relaxed_positions_A": [[-8.78, 0.0, 7.06], [-6.58, 1.27, 8.77], [-8.78, 2.54, 10.84], [-8.79, 0.0, 12.87], [-6.59, 1.27, 14.59], [-8.79, 2.54, 17.6], [-6.59, 3.8, 19.32], [-6.59, 1.27, 21.36], [-8.79, 2.54, 23.4], [-6.59, 3.8, 25.12], [-6.59, 1.27, 28.13], [-8.79, 2.54, 29.85], [-8.75, -0.03, 31.96], [-5.5, 2.5, 34.42], [-8.63, 2.67, 35.84], [-4.39, 0.0, 7.06], [-2.19, 1.27, 8.77], [-4.39, 2.54, 10.84], [-4.39, 0.0, 12.87], [-2.2, 1.27, 14.59], [-4.39, 2.54, 17.6], [-2.2, 3.8, 19.32], [-2.2, 1.27, 21.36], [-4.39, 2.54, 23.4], [-2.2, 3.8, 25.12], [-2.2, 1.27, 28.13], [-4.39, 2.54, 29.85], [-4.37, -0.06, 31.77], [-2.67, 1.48, 33.7], [-4.65, 1.02, 37.01], [-6.58, 3.81, 7.06], [-4.39, 5.08, 8.77], [-6.59, -1.26, 10.84], [-6.59, 3.8, 12.87], [-4.39, 5.07, 14.59], [-6.59, -1.27, 17.6], [-4.39, 0.0, 19.32], [-4.39, 5.07, 21.36], [-6.59, -1.27, 23.4], [-4.39, 0.0, 25.12], [-4.39, 5.07, 28.13], [-6.59, -1.27, 29.85], [-6.64, 3.89, 31.92], [-4.5, 5.16, 35.54], [-7.29, -1.12, 35.84], [-10.98, -3.8, 7.06], [-8.78, -2.53, 8.77], [-10.98, -1.26, 10.84], [-10.98, -3.8, 12.87], [-8.79, -2.54, 14.59], [-10.98, -1.27, 17.6], [-8.79, 0.0, 19.32], [-8.79, -2.54, 21.36], [-10.98, -1.27, 23.4], [-8.79, 0.0, 25.12], [-8.79, -2.54, 28.13], [0.0, 2.54, 29.85], [-0.03, 7.5, 31.89], [-8.92, -2.51, 33.74], [-0.8, 2.85, 35.93], [-2.19, 3.81, 7.06], [-10.98, 1.27, 8.77], [-2.19, 6.34, 10.84], [-2.2, 3.8, 12.87], [0.0, 5.07, 14.59], [-2.2, 6.34, 17.6], [0.0, 7.61, 19.32], [0.0, 5.07, 21.36], [-2.2, 6.34, 23.4], [0.0, 7.61, 25.12], [-10.98, 1.27, 28.13], [-2.2, 6.34, 29.85], [-2.15, 3.86, 31.97], [-10.9, 1.28, 33.78], [-1.51, 6.67, 35.91], [-7.5, 4.79, 48.77], [-4.76, 2.88, 48.94], [-4.76, 4.79, 46.27], [-7.5, 2.88, 46.19], [-7.5, 4.79, 43.56], [-4.76, 2.88, 43.56], [-4.73, 4.79, 41.1], [-7.47, 2.89, 40.83], [-7.88, -2.91, 38.14], [-4.95, 3.31, 38.39], [-2.01, 4.79, 48.77], [-10.25, -0.92, 48.94], [-10.25, 0.98, 46.27], [-2.0, 2.88, 46.19], [-2.01, 4.79, 43.56], [-10.25, -0.92, 43.56], [-10.23, 1.02, 40.89], [-1.99, 2.92, 40.85], [-2.06, 4.72, 38.15], [-10.29, -0.79, 38.34], [-7.5, 0.98, 48.77], [-4.76, -0.92, 48.94], [-4.76, 0.98, 46.27], [-7.5, -0.92, 46.19], [-7.5, 0.98, 43.56], [-4.76, -0.92, 43.56], [-4.72, 1.0, 40.82], [-7.47, -0.95, 40.81], [-7.53, 0.97, 38.13], [-4.96, -1.31, 38.44], [-2.01, 0.98, 48.77], [-10.25, 2.88, 48.94], [-10.25, -2.82, 46.27], [-2.0, 6.69, 46.19], [-2.01, 0.98, 43.56], [-10.25, 2.88, 43.56], [-10.28, -2.86, 40.87], [-2.04, 6.65, 40.83], [-1.88, 1.01, 38.19], [-10.39, 2.69, 38.17]], "largest_force_eV_per_A": 0.029}, "notes_on_the_results": {"warnings": ["Spin–orbit coupling may close or invert Bi₂Te₃'s gap, so its edges may be out by a few tenths of an eV.", "The Fermi level has reached r²SCAN's own conduction band, whose carriers hold it back, so the barriers are less sure. The edges are read just behind the relaxed atoms.", "The joined cell has rearranged, moving an atom of Te in Bi₂Te₃ by 2.1 Å, and another search could end elsewhere.", "The crystals have begun to react or mix, and the values include that. These atoms have lost at least half of their shortest bonds to their own crystal, and are bonded to the other: 1 Bi of Bi₂Te₃ (from Te to Mg).", "The comparison with measurements had no search of the whole zone, and took every spin–orbit shift from r²SCAN, so it doesn't test how the edges of Bi₂Te₃ are found here."], "why_null": "Values of electron_barrier_eV, hole_barrier_eV and interface_dipole_eV that aren't known to be sound are left out."}, "run_times": ["structure search with the learned potential PET-MAD and D3 (115 atoms): 214 s on 16 vCPUs (AMD EPYC).", "r²SCAN+rVV10 potentials and edges of a bulk crystal in our DFT code (5 atoms): 7 s on 16 vCPUs (AMD EPYC).", "HSE06 band edges of a bulk crystal in our DFT code (5 atoms): 10 s on 16 vCPUs (AMD EPYC).", "r²SCAN+rVV10 relaxation of a slab in our DFT code, 3 runs (40 to 115 atoms): 39 to 460 s each on 16 vCPUs (AMD EPYC).", "r²SCAN+rVV10 single point of a slab in our DFT code (115 atoms): 366 s on 60 vCPUs (AMD EPYC).", "r²SCAN+rVV10 single point of a slab in our DFT code, 2 runs (40 to 75 atoms): 113 to 120 s each on 16 vCPUs (AMD EPYC).", "HSE06 band edges of Bi₂Te₃, at listed points and over the zone, in our DFT code (5 atoms): 14 s on 16 vCPUs (AMD EPYC).", "HSE06 band edges of Bi₂Te₃ over the zone, without and with spin–orbit coupling, each started from r²SCAN, in our DFT code (5 atoms): 174 s on 16 vCPUs (Intel Xeon)."]}